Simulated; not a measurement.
{"series": "Adsorption of the chlorosilanes on hydroxylated β-Ga₂O₃(010), with 5.8 terminal OH and 5.8 bridging OH per nm², beyond DFT", "what_changes": "the number of Cl", "about": "These values are gathered from the members' own records, and the series may have further members that aren't given here. A pair of members is compared in the methods that have both. The methods disagree on it if two put it in opposite orders, each by more than any stated margin, and it's otherwise too close to tell if one is within that margin. Signs are counted likewise. A percentage is null where the mean size is within the margin. Agreement between methods doesn't show that they're right.", "quantities": [{"quantity": "adsorption energy, in eV", "methods_and_checks": ["Plane-wave PAW DFT, with one adsorbate in a periodic slab's cell. A learned potential proposed the poses, r²SCAN+rVV10 relaxed the best, and the other functionals took its lowest structure, which they relaxed again on metals and left as it was elsewhere, so another form may be lower in them. Each value is for the lowest structure found in which the adsorbate stays whole, counted from the clean slab and the free adsorbate, and is negative for binding. A member that reacted in every start, or in effect in its lowest structure, is missing. Reactions weren't searched for and no barrier was calculated, so a member with no remark on a lower product may be only metastable too. Members can also differ in their cell, as each one's coverage shows, and unlike surfaces in their slab's thickness and in how fully they're ended. The methods beyond DFT are single points on r²SCAN+rVV10's structures. The RPA takes the whole slab and PBEsol's orbitals, and rSE adds renormalised single excitations. A CCSD(T)-corrected value is RPA+rSE's on the slab, or failing that r²SCAN+rVV10's, plus CCSD(T)'s difference from it on a capped cluster."], "members": [{"member": "SiH4", "note": "0.7 per nm²; no bond to the surface; counted from a metastable form of the clean slab; in r²SCAN+rVV10 its class is unchecked against measurements; in RPA+rSE its class is unchecked against measurements", "RPA+rSE": -0.32, "RPA": -0.18, "r²SCAN+rVV10": -0.35, "rev-vdW-DF2": -0.26, "RPBE-D3": -0.27, "HSE06-D3": -0.37, "ωB97M-V": -0.37}, {"member": "SiCl4", "note": "0.7 per nm²; Si bonded to the surface's O at 1.75 Å, hydrogen-bonded, with 2 O–H bonds of the slab opened; counted from a metastable form of the clean slab; the search also met a lower product of a reaction, at -2.00 eV in r²SCAN+rVV10; in r²SCAN+rVV10 its class is unchecked against measurements; in RPA+rSE its class is unchecked against measurements", "RPA+rSE": -1.09, "RPA": -0.7, "r²SCAN+rVV10": -1.2, "rev-vdW-DF2": -0.85, "RPBE-D3": -0.45, "HSE06-D3": -1.32, "ωB97M-V": -1.22}], "agreement": {"margin": 0.05, "all methods": {"on_each_member's_sign": {"agree": 2, "disagree": 0}, "on_each_pair's_order": {"agree": 1, "disagree": 0}}, "RPA against RPA+rSE": {"on_each_member's_sign": {"agree": 2, "disagree": 0}, "on_each_pair's_order": {"agree": 1, "disagree": 0}, "mean_difference": 0.265, "mean_absolute_difference_as_percent_of_the_mean_size": 37.6, "mean_absolute_difference_in_changes_between_members_as_percent_of_their_mean_size": 32.5}, "r²SCAN+rVV10 against RPA+rSE": {"on_each_member's_sign": {"agree": 2, "disagree": 0}, "on_each_pair's_order": {"agree": 1, "disagree": 0}, "mean_difference": -0.07, "mean_absolute_difference_as_percent_of_the_mean_size": 9.9, "mean_absolute_difference_in_changes_between_members_as_percent_of_their_mean_size": 10.4}, "rev-vdW-DF2 against RPA+rSE": {"on_each_member's_sign": {"agree": 2, "disagree": 0}, "on_each_pair's_order": {"agree": 1, "disagree": 0}, "mean_difference": 0.15, "mean_absolute_difference_as_percent_of_the_mean_size": 21.3, "mean_absolute_difference_in_changes_between_members_as_percent_of_their_mean_size": 23.4}, "RPBE-D3 against RPA+rSE": {"on_each_member's_sign": {"agree": 2, "disagree": 0}, "on_each_pair's_order": {"agree": 1, "disagree": 0}, "mean_difference": 0.345, "mean_absolute_difference_as_percent_of_the_mean_size": 48.9, "mean_absolute_difference_in_changes_between_members_as_percent_of_their_mean_size": 76.6}, "HSE06-D3 against RPA+rSE": {"on_each_member's_sign": {"agree": 2, "disagree": 0}, "on_each_pair's_order": {"agree": 1, "disagree": 0}, "mean_difference": -0.14, "mean_absolute_difference_as_percent_of_the_mean_size": 19.9, "mean_absolute_difference_in_changes_between_members_as_percent_of_their_mean_size": 23.4}, "ωB97M-V against RPA+rSE": {"on_each_member's_sign": {"agree": 2, "disagree": 0}, "on_each_pair's_order": {"agree": 1, "disagree": 0}, "mean_difference": -0.09, "mean_absolute_difference_as_percent_of_the_mean_size": 12.8, "mean_absolute_difference_in_changes_between_members_as_percent_of_their_mean_size": 10.4}}}]}